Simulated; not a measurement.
{"material": "amorphous Si₄₈Sr₄₇Ti₅ oxynitride with 39% N", "family": "silicate, aluminate and oxynitride glasses", "design": {"Al": 0, "Mg": 0, "Sr": 47, "La": 0, "Y": 0, "Sc": 0, "Ta": 0, "Ti": 5, "nitrogen": 39}, "nominal_atomic_percent": {"Si": 21.05, "Sr": 20.61, "Ti": 2.19, "O": 34.25, "N": 21.9}, "method": "One small cell of this glass, which a learned potential quenched from the melt. r²SCAN in the DFT code relaxed the atoms without spin, in a cell whose volume the potential had set, and HSE06 was run on the result. A gap lies between a cell's highest filled and lowest empty levels at Γ, so tail and defect states count. The formation energy is from the elements' crystals and O₂ and N₂ molecules, with no correction. The quench is many orders of magnitude faster than any real melt's, and the glass has no hydrogen or pores, so a deposited film may be denser or lighter. This composition may crystallise, unmix or lose nitrogen when it is really melted.", "check_against_measurements": "None of these values has been checked against measurements.", "atoms_in_the_cell": {"N": 18, "O": 28, "Si": 17, "Sr": 17, "Ti": 2}, "shows_crystalline_order": false, "formation_energy_ev_per_atom": -2.365, "r2scan_gap_ev": 2.611, "hse06_gap_ev": 3.478, "relaxation": {"converged": true, "steps": 10, "energy_change_ev": -0.188, "largest_force_left_ev_per_angstrom": 0.056}, "structure_from_the_learned_potential": {"cubic_cell_side_angstrom": 10.707, "positions_angstrom": {"N": [[6.598, 8.087, 5.678], [9.929, 5.994, 5.032], [7.855, 2.755, 9.455], [7.745, 0.568, 0.817], [10.266, 4.322, 9.493], [4.828, 2.173, 8.247], [9.133, 8.849, 10.429], [7.815, 4.263, 4.547], [7.835, 0.168, 9.016], [0.112, 7.118, 9.353], [6.08, 10.103, 7.146], [7.095, 2.121, 6.399], [8.769, 10.153, 5.978], [3.164, 4.136, 1.239], [8.449, 8.11, 7.77], [9.271, 3.841, 6.956], [2.06, 5.457, 9.72], [2.876, 10.187, 3.118]], "O": [[3.866, 0.807, 0.865], [7.825, 5.382, 8.993], [0.736, 5.585, 7.254], [5.368, 4.999, 7.172], [0.961, 3.945, 5.257], [4.308, 7.916, 7.44], [9.962, 10.416, 3.641], [5.631, 3.596, 2.367], [2.038, 1.422, 8.557], [3.011, 1.36, 6.164], [2.18, 9.028, 10.343], [1.423, 1.401, 1.897], [2.308, 7.743, 4.5], [10.113, 1.268, 10.226], [4.112, 9.468, 5.363], [4.689, 4.564, 9.677], [3.694, 4.704, 3.884], [8.064, 6.579, 2.982], [0.789, 7.229, 1.431], [3.561, 2.145, 3.162], [3.108, 3.74, 7.574], [9.33, 1.95, 4.915], [6.458, 8.859, 0.123], [3.863, 6.744, 0.255], [7.377, 0.543, 3.804], [4.7, 8.141, 3.172], [0.138, 9.38, 7.995], [9.74, 4.623, 2.54]], "Si": [[4.699, 3.908, 8.126], [7.731, 9.834, 10.438], [4.013, 3.692, 2.632], [9.753, 8.423, 8.854], [8.922, 5.372, 3.769], [3.435, 5.188, 10.664], [8.76, 4.049, 8.781], [3.418, 8.832, 3.966], [3.163, 2.058, 7.592], [8.486, 1.345, 10.166], [8.794, 0.358, 4.598], [5.22, 8.801, 6.401], [7.609, 9.169, 6.71], [8.275, 3.083, 5.701], [10.561, 4.778, 6.082], [2.942, 0.882, 2.189], [0.561, 5.531, 8.916]], "Sr": [[3.083, 5.811, 6.196], [1.224, 1.719, 4.405], [7.232, 8.984, 2.861], [9.207, 6.272, 0.544], [5.904, 6.97, 9.197], [2.537, 9.72, 8.09], [8.06, 2.614, 2.507], [5.516, 2.365, 0.161], [0.134, 10.068, 1.276], [10.575, 8.415, 5.527], [10.107, 0.976, 7.745], [7.651, 6.0, 6.626], [1.287, 2.747, 10.551], [4.207, 9.101, 0.963], [5.814, 5.903, 3.72], [1.373, 5.571, 3.143], [5.151, 1.073, 4.908]], "Ti": [[6.59, 1.167, 7.85], [1.651, 7.313, 10.579]]}}, "structure_relaxed_by_dft": {"cubic_cell_side_angstrom": 10.707, "positions_angstrom": {"N": [[6.585, 8.09, 5.697], [9.935, 5.997, 5.004], [7.828, 2.742, 9.377], [7.723, 0.586, 0.774], [10.232, 4.354, 9.518], [4.816, 2.186, 8.215], [9.158, 8.882, 10.453], [7.833, 4.229, 4.514], [7.889, 0.151, 8.976], [0.127, 7.132, 9.349], [6.074, 10.134, 7.15], [7.131, 2.137, 6.43], [8.784, 10.085, 5.929], [3.202, 4.071, 1.178], [8.456, 8.114, 7.795], [9.275, 3.895, 6.946], [2.049, 5.441, 9.705], [2.902, 10.118, 3.037]], "O": [[3.878, 0.763, 0.839], [7.793, 5.402, 8.986], [0.725, 5.611, 7.245], [5.348, 5.014, 7.11], [0.964, 3.956, 5.25], [4.262, 7.953, 7.415], [10.009, 10.521, 3.624], [5.647, 3.56, 2.348], [2.018, 1.481, 8.589], [2.953, 1.35, 6.181], [2.181, 9.017, 10.39], [1.45, 1.391, 1.899], [2.319, 7.749, 4.559], [10.095, 1.314, 10.231], [4.157, 9.515, 5.324], [4.684, 4.583, 9.62], [3.676, 4.668, 3.833], [8.042, 6.555, 3.007], [0.799, 7.2, 1.425], [3.586, 2.107, 3.145], [3.09, 3.768, 7.535], [9.358, 1.945, 4.96], [6.438, 8.864, 0.011], [3.833, 6.72, 0.26], [7.376, 0.546, 3.845], [4.69, 8.04, 3.214], [0.153, 9.418, 8.014], [9.749, 4.619, 2.525]], "Si": [[4.684, 3.924, 8.077], [7.732, 9.833, 10.429], [4.02, 3.648, 2.596], [9.759, 8.454, 8.886], [8.931, 5.352, 3.754], [3.43, 5.167, 10.626], [8.736, 4.075, 8.79], [3.434, 8.82, 3.975], [3.13, 2.092, 7.595], [8.473, 1.35, 10.124], [8.815, 0.363, 4.6], [5.216, 8.833, 6.406], [7.615, 9.175, 6.75], [8.296, 3.097, 5.711], [10.568, 4.796, 6.073], [2.963, 0.846, 2.162], [0.552, 5.535, 8.916]], "Sr": [[3.067, 5.839, 6.205], [1.199, 1.729, 4.374], [7.129, 8.87, 3.231], [9.24, 6.302, 0.566], [5.903, 6.986, 9.167], [2.545, 9.771, 8.185], [8.044, 2.537, 2.486], [5.463, 2.345, 0.108], [0.129, 10.079, 1.273], [10.609, 8.377, 5.615], [10.089, 0.991, 7.728], [7.687, 6.038, 6.637], [1.244, 2.79, 10.576], [4.244, 9.049, 0.981], [5.825, 5.76, 3.758], [1.382, 5.593, 3.142], [5.168, 1.145, 4.992]], "Ti": [[6.624, 1.195, 7.88], [1.659, 7.304, 10.576]]}}, "run_times": ["a learned potential's quench at 7 K/ps in LAMMPS, 4 melts to a run, 4 runs (401 to 402 atoms): 2,554 to 3,685 s each on 4 vCPUs (AMD EPYC).", "a learned potential's quench of 6 small cells in LAMMPS (82 atoms): 161 s on 4 vCPUs (AMD EPYC).", "r²SCAN relaxation, 6 runs (82 atoms): 32 to 178 s each on 16 vCPUs (Intel Xeon).", "r²SCAN single point, 6 runs (82 atoms): 9 to 24 s each on 16 vCPUs (Intel Xeon).", "HSE06 single point, 6 runs (82 atoms): 24 to 58 s each on 16 vCPUs (Intel Xeon)."]}